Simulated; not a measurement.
{"formula": "BaGeB2S6", "space_group": "P1", "property": "Raman spectrum", "method": {"name": "harmonic modes at Γ, from force constants, Born charges and Raman tensors by perturbation theory in r²SCAN, with Placzek's formula for a powder's areas at 532 nm and 300 K, off resonance", "program": "The DFT code, with our own scripts for the modes, their symmetries and their areas", "known_error": "In our tests on 40 insulators, half of 110 measured Raman lines were met within 1.4%, and nine in ten within 7%; the line of largest area was the one that is measured strongest in 8 of 10 crystals (whose spectra we took from memory), and no efficiency was set against a measured one."}, "notes": ["Strongest means of largest area. Widths aren't calculated, and a narrow line may stand taller.", "Only a few kinds of bond are examined in naming a mode's motion, so it may also stretch others.", "Stability away from Γ wasn't calculated.", "The remaining notes are on the crystal's structure and ground state.", "The gap in r²SCAN is typically 20 to 30% too narrow, by our tests."], "values": {"lines_allowed_by_symmetry": 27, "strongest_line_cm-1": 366, "strongest_line_percent_of_area": 24, "strongest_line_efficiency_1e-9_per_cm_per_sr": 960, "total_efficiency_1e-9_per_cm_per_sr": 3900, "lines": [{"frequency_cm-1": 73, "symmetry": "A", "area_percent_of_strongest": 9, "kinetic_energy_and_motion": "Ba 64%, S 21%"}, {"frequency_cm-1": 80, "symmetry": "A", "area_percent_of_strongest": 3, "kinetic_energy_and_motion": "Ba 66%, S 22%"}, {"frequency_cm-1": 89, "symmetry": "A", "area_percent_of_strongest": 2, "kinetic_energy_and_motion": "Ba 64%, S 22%"}, {"frequency_cm-1": 142, "symmetry": "A", "area_percent_of_strongest": 17, "kinetic_energy_and_motion": "S 70%, Ge 26%"}, {"frequency_cm-1": 153, "symmetry": "A", "area_percent_of_strongest": 22, "kinetic_energy_and_motion": "S 76%, Ge 16%"}, {"frequency_cm-1": 170, "symmetry": "A", "area_percent_of_strongest": 12, "kinetic_energy_and_motion": "S 77%, Ge 17%"}, {"frequency_cm-1": 179, "symmetry": "A", "area_percent_of_strongest": 4, "kinetic_energy_and_motion": "S 93%"}, {"frequency_cm-1": 190, "symmetry": "A", "area_percent_of_strongest": 4, "kinetic_energy_and_motion": "S 96%"}, {"frequency_cm-1": 192, "symmetry": "A", "area_percent_of_strongest": 18, "kinetic_energy_and_motion": "S 74%, Ge 22%"}, {"frequency_cm-1": 214, "symmetry": "A", "area_percent_of_strongest": 13, "kinetic_energy_and_motion": "S 70%, Ge 27%"}, {"frequency_cm-1": 240, "symmetry": "A", "area_percent_of_strongest": 15, "kinetic_energy_and_motion": "S 79%, Ge 15%"}, {"frequency_cm-1": 261, "symmetry": "A", "area_percent_of_strongest": 12, "kinetic_energy_and_motion": "S 87%"}, {"frequency_cm-1": 276, "symmetry": "A", "area_percent_of_strongest": 17, "kinetic_energy_and_motion": "S 92%"}, {"frequency_cm-1": 302, "symmetry": "A", "area_percent_of_strongest": 13, "kinetic_energy_and_motion": "S 86%"}, {"frequency_cm-1": 319, "symmetry": "A", "area_percent_of_strongest": 29, "kinetic_energy_and_motion": "S 91%"}, {"frequency_cm-1": 366, "symmetry": "A", "area_percent_of_strongest": 100, "kinetic_energy_and_motion": "S 90%"}, {"frequency_cm-1": 387, "symmetry": "A", "area_percent_of_strongest": 36, "kinetic_energy_and_motion": "S 87%"}, {"frequency_cm-1": 391, "symmetry": "A", "area_percent_of_strongest": 29, "kinetic_energy_and_motion": "S 85%"}, {"frequency_cm-1": 397, "symmetry": "A", "area_percent_of_strongest": 7, "kinetic_energy_and_motion": "S 91%"}, {"frequency_cm-1": 411, "symmetry": "A", "area_percent_of_strongest": 14, "kinetic_energy_and_motion": "S 89%"}, {"frequency_cm-1": 427, "symmetry": "A", "area_percent_of_strongest": 10, "kinetic_energy_and_motion": "S 80%, Ge 19%"}, {"frequency_cm-1": 571, "symmetry": "A", "area_percent_of_strongest": 7, "kinetic_energy_and_motion": "B 87%; stretches B–S"}, {"frequency_cm-1": 582, "symmetry": "A", "area_percent_of_strongest": 4, "kinetic_energy_and_motion": "B 83%, S 17%; stretches B–S"}, {"frequency_cm-1": 605, "symmetry": "A", "area_percent_of_strongest": 3, "kinetic_energy_and_motion": "B 86%; stretches B–S"}, {"frequency_cm-1": 629, "symmetry": "A", "area_percent_of_strongest": 2, "kinetic_energy_and_motion": "B 85%; stretches B–S"}, {"frequency_cm-1": 666, "symmetry": "A", "area_percent_of_strongest": 3, "kinetic_energy_and_motion": "B 85%, S 15%; stretches B–S"}, {"frequency_cm-1": 699, "symmetry": "A", "area_percent_of_strongest": 2, "kinetic_energy_and_motion": "B 88%; stretches B–S"}], "optical_modes_by_where_symmetry_allows_them": {"Raman and infrared": "27A"}, "mean_electronic_permittivity": 5.73}, "structure": {"cell": {"a": 5.808, "b": 5.972, "c": 6.098, "alpha": 103.01, "beta": 98.23, "gamma": 100.74}, "sites": [["Ba", "1a", 0, 0, 0], ["Ge", "1a", 0.5357, 0.7843, 0.3986], ["B", "1a", 0.3787, 0.5214, 0.799], ["B", "1a", 0.8047, 0.3826, 0.5618], ["S", "1a", 0.108, 0.2837, 0.5994], ["S", "1a", 0.2628, 0.562, 0.0903], ["S", "1a", 0.4233, 0.8278, 0.7372], ["S", "1a", 0.6011, 0.1292, 0.3068], ["S", "1a", 0.6758, 0.4229, 0.8352], ["S", "1a", 0.8702, 0.6635, 0.451]], "relaxed_in": "r²SCAN", "starting_structure": "a guess, made by putting other elements into another crystal's structure, and relaxing or resizing it with learned potentials"}, "ground_state": {"method": "r²SCAN", "program": "dft", "energy_above_hull_meV_per_atom": 0, "magnetic_order": "none"}, "notes_on_the_results": {"notes": ["In the vibration at 366 cm⁻¹, with the largest move of an atom taken as 0.1 Å, the first-order changes of length include −0.04 to +0.08 Å for B–S (1.91 to 1.97 Å long, and changing most at 1.97), −0.12 to 0.00 Å for Ge–S (2.20 to 2.25 Å long, and changing most at 2.23) and −0.03 to +0.06 Å for Ba–S (3.27 to 3.83 Å long, and changing most at 3.65).", "For the three strongest lines, the sites with at least 15% of the kinetic energy are: S5 (23%), S4 (22%) and S2 (22%) in the A line at 366 cm⁻¹; S3 (41%) and S4 (24%) in the A line at 387 cm⁻¹; S2 (41%) in the A line at 391 cm⁻¹. An element's sites are numbered in the structure's order.", "Polar modes are given at their transverse frequencies, with only the Raman area that is scattered within about 15 cm⁻¹ of those. Their longitudinal and oblique waves scatter at other frequencies, up to 710 cm⁻¹, and are left out of the lines, the total and the shares."]}, "run_times": {"this_property": ["r²SCAN DFPT Γ-point phonons, permittivity and Born charges with their ground state (10 atoms, 48 k-points, further k-points of its own for the field's response): 49 s on 16 vCPUs (Intel Xeon).", "r²SCAN DFPT Raman tensors and χ⁽²⁾ with their ground state (10 atoms, 3×3×3 k-mesh, 5×5×5 k-mesh for the density and further k-points of its own for the field's response): 8.1 min on 16 vCPUs (Intel Xeon).", "Together these used 2.4 vCPU-hours."]}}